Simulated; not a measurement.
{"property": "how strain changes a point defect's energies", "host": "zinc-blende CdTe", "formula": "CdTe", "defect": "P on a site of Te paired with an interstitial H", "symbol": "P_Te–H_i", "method": "Plane-wave PAW DFT, in a supercell of 256 sites with one k-point away from Γ, Gaussian smearing of 0.01 eV and no symmetry, at 0 K and without vibrations, dispersion or spin–orbit coupling. Each charge starts from its own lowest site, structure and spin, which a search of many sites, rebonded shapes and random moves had found in r²SCAN and HSE06, without strain and with an older build. HSE06 relaxed the atoms to 0.005 eV/Å without strain, and to 0.01 at each strain of the series. DD-r²SCAN and r²SCAN each moved the atoms again, without strain. Each method has its own lattice and elastic constants, and its cutoff's middle is 510 eV in HSE06, 570 eV in DD-r²SCAN and 570 eV in r²SCAN. DD-r²SCAN is a dielectric-dependent global hybrid on r²SCAN, whose 13.3% of exact exchange is the inverse of r²SCAN's optical permittivity. Each relaxed cell was searched for lower electronic states. A strained one starts from the unstrained structure and magnetic order, so another form may come lower under strain. Dipoles come from the stress less the perfect supercell's, averaged over the defect's own symmetry.", "known_error": "Against measurements, and as a share of their mean size, HSE06 missed the volumes of 12 dopants in Si, Ge, GaAs and diamond by 20% on average, the pressure shifts of 16 levels in Si, Ge, GaAs and InP by 19%, and the traceless dipoles of 6 defects in Si and diamond by 26%, with every clear sign right. Most of those levels' shifts are largely the band's own. No other host was checked, and so no oxide or nitride.", "definitions": "Strain and stress are positive in tension. The conventional cell's a lies along x and its b in the plane of x and y, and tensors are listed as xx, yy, zz, yz, xz and xy. The elastic dipole is minus the formation energy's slope in the strain, with the atoms' chemical potentials fixed. The relaxation volume is that energy's slope in the pressure, where 1 Å³ is 6.24 meV/GPa. It's the crystal's change of volume at a fixed number of sites. An atom's listed neighbours are only its nearest, and may leave out bonds that are over about a tenth longer. Under biaxial strain the crystal is a film on the named plane with a free face, and under uniaxial stress a bar along the named direction with free sides, both by linear elasticity. Slopes are for the printed orientation under each equivalent plane or direction. The series takes at each sign the one that lowers the energy most, as if the defect could turn.", "notes": [], "host_crystal": {"space_group": "F-43m", "a_b_c_Å": {"HSE06": [6.564, 6.564, 6.564], "DD-r²SCAN": [6.542, 6.542, 6.542], "r²SCAN": [6.557, 6.557, 6.557]}, "volume_per_atom_Å3": {"HSE06": 35.35, "DD-r²SCAN": 34.99, "r²SCAN": 35.25}, "bulk_modulus_GPa": {"HSE06": 40, "DD-r²SCAN": 42, "r²SCAN": 40}, "elastic_constants_in_HSE06_GPa": {"C11": 52, "C12": 33, "C44": 20}, "band_gap_eV": {"HSE06": 1.5, "DD-r²SCAN": 1.83, "r²SCAN": 1.17}, "gap_under_pressure_meV_per_GPa": {"HSE06": 86.0, "DD-r²SCAN": 83.1, "r²SCAN": 79.6}}, "states": [{"charge": 0, "net_spin_μB": 0, "structure_in_HSE06": {"point_group_within_0.04_Å": "3m", "in_words": "One H lies between the sites, with 1 P at 1.42 Å. One P has 1 H at 1.42 Å and 3 Cd at 2.54 Å, and lies 0.34 Å from a site of Te, which in the perfect crystal has 4 neighbours at a mean 2.84 Å. The host's other largest moves are Cd by 0.62 Å.", "nearest_atoms_Å": ["H -0.41 0.41 -0.41", "P 0.41 -0.41 0.41", "Cd -1.78 1.78 -1.78", "Cd 1.76 -1.76 -1.27", "Cd -1.27 -1.76 1.76", "Cd 1.76 1.27 1.76"]}, "Bader_charges_and_volumes_in_HSE06": "H -0.54 e and 11.0 Å³; P -0.10 e and 28.6 Å³; the perfect host's Cd +0.63 e and 24.9 Å³; the perfect host's Te -0.63 e and 45.7 Å³", "elastic_dipole_eV": {"HSE06": [-0.8, -0.8, -0.8, -0.6, 0.6, -0.6], "DD-r²SCAN": [-1.1, -1.1, -1.1, -0.4, 0.4, -0.4], "r²SCAN": [-1.1, -1.1, -1.1, -0.3, 0.3, -0.3]}, "relaxation_volume_Å3": {"HSE06": -3.1, "DD-r²SCAN": -4.1, "r²SCAN": -4.6}, "slopes_of_the_formation_energy": {"meV_per_%_of_biaxial_strain": {"(0 0 1), (0 1 0), (1 0 0)": {"HSE06": 5, "DD-r²SCAN": 7, "r²SCAN": 8}}, "meV_per_%_of_strain_under_uniaxial_stress": {"[1 1 0], [1 0 -1], [0 1 1]": {"HSE06": 8, "DD-r²SCAN": 7, "r²SCAN": 7}, "[1 -1 0], [0 1 -1], [1 0 1]": {"HSE06": -3, "DD-r²SCAN": 0, "r²SCAN": 0}}}}], "agreement_of_the_methods": "Each of the defect's volumes and slopes has 3 methods. Of the 2 that aren't close to zero, they agree on every sign, and their range is a median 24% of the largest size.", "series_in_HSE06": {"hydrostatic_pressure": {"volume_change_%": [-1.5, 0.0, 1.5], "pressure_GPa": [0.61, 0.0, -0.57], "band_gap_eV": [1.553, 1.501, 1.45], "charge_0": {"change_in_formation_energy_meV": [-13, 0, 10], "mean_distance_from_H_to_its_1_nearest_P_Å": [1.423, 1.424, 1.425], "mean_distance_from_P_to_its_1_nearest_H_Å": [1.423, 1.424, 1.425]}}, "biaxial_strain_on_(0 0 1)_unless_another_is_named": {"strain_%": [-2.0, -1.0, 0.0, 1.0, 2.0], "stress_GPa": [-0.88, -0.43, 0.0, 0.41, 0.79], "volume_change_per_unit_strain": 0.7, "band_gap_eV": [1.487, 1.497, 1.501, 1.428, 1.357], "charge_0": {"change_in_formation_energy_meV": [-18, -7, 0, 4, 4], "mean_distance_from_H_to_its_1_nearest_P_Å": [1.425, 1.424, 1.424, 1.425, 1.425], "mean_distance_from_P_to_its_1_nearest_H_Å": [1.425, 1.424, 1.424, 1.425, 1.425]}}, "uniaxial_stress_along_[1 1 0]_unless_another_is_named": {"strain_%": [-1.0, 0.0, 1.0], "stress_GPa": [-0.42, 0.0, 0.41], "volume_change_per_unit_strain": 0.35, "band_gap_eV": [1.472, 1.501, 1.465], "charge_0": {"direction": ["[1 1 0]", null, "[1 -1 0]"], "change_in_formation_energy_meV": [-8, 0, -5], "mean_distance_from_H_to_its_1_nearest_P_Å": [1.425, 1.424, 1.425], "mean_distance_from_P_to_its_1_nearest_H_Å": [1.425, 1.424, 1.425]}}}, "run_times": ["HSE06 relaxation and search for lower states of the perfect supercell, in the DFT code (256 atoms): 231 s on one H200.", "HSE06 relaxation and search for lower states, in the DFT code (257 atoms): 277 s on one H100.", "HSE06 relaxations and searches for lower states under strain of the perfect supercell, in the DFT code, 4 runs (256 atoms): 427 to 849 s each on one H200.", "HSE06 relaxations and searches for lower states under strain, in the DFT code (257 atoms): 2,057 s on one H100.", "DD-r²SCAN relaxation and search for lower states of the perfect supercell, in the DFT code (256 atoms): 334 s on one H200.", "DD-r²SCAN relaxation and search for lower states, in the DFT code (257 atoms): 409 s on one H100.", "r²SCAN relaxation and search for lower states of the perfect supercell, in the DFT code (256 atoms): 602 s on 32 vCPUs (AMD EPYC).", "r²SCAN relaxation and search for lower states, in the DFT code (257 atoms): 1,270 s on 32 vCPUs (Intel Xeon 6975P-C)."]}